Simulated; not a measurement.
{"series": "Guests on sites of Ir at the top of the slip by 1/6[1 1 -2] on (1 1 1) in fcc Ir", "what_changes": "the guest", "about": "These values are gathered from the members' own records, and the series may have further members that aren't given here. A pair of members is compared in the methods that have both. The methods disagree on it if two put it in opposite orders, each by more than any stated margin, and it's otherwise too close to tell if one is within that margin. Signs are counted likewise. A percentage is null where the mean size is within the margin. Agreement between methods doesn't show that they're right.", "quantities": [{"quantity": "the segregation energy on the site nearest the fault's middle, in eV", "methods_and_checks": ["Each energy is against a site far from the fault, and is negative where the fault binds the guest. r²SCAN relaxed a member in our DFT code, with plane waves and PAW, and any other functional is a single point on that structure, scaled to its own volume but for HSE06 and TASK. These segregation energies haven't been checked against measurements."], "members": [{"member": "a vacancy of Ir", "r2SCAN": -0.129, "PBEsol": -0.145, "RPBE": -0.128}, {"member": "Li on a site of Ir", "r2SCAN": -0.114, "PBEsol": -0.13, "RPBE": -0.118}, {"member": "Be on a site of Ir", "r2SCAN": -0.087, "PBEsol": -0.109, "RPBE": -0.09}, {"member": "Mg on a site of Ir", "r2SCAN": -0.151, "PBEsol": -0.168, "RPBE": -0.156}, {"member": "Al on a site of Ir", "r2SCAN": -0.081, "PBEsol": -0.106, "RPBE": -0.088}, {"member": "Si on a site of Ir", "r2SCAN": -0.178, "PBEsol": -0.198, "RPBE": -0.189}, {"member": "P on a site of Ir", "note": "The guest lies 0.39 Å off its site at the reference, and not every direction was tried at each site. ", "r2SCAN": -0.474, "PBEsol": -0.448, "RPBE": -0.438}, {"member": "S on a site of Ir", "note": "The guest lies 0.58 Å off its site at the reference, and not every direction was tried at each site. ", "r2SCAN": -0.594, "PBEsol": -0.545, "RPBE": -0.528, "r2SCAN in VASP": -0.594}, {"member": "Ca on a site of Ir", "r2SCAN": -0.416, "PBEsol": -0.387, "RPBE": -0.388}, {"member": "Sc on a site of Ir", "r2SCAN": -0.179, "PBEsol": -0.173, "RPBE": -0.17}, {"member": "Ti on a site of Ir", "r2SCAN": 0.012, "PBEsol": 0.008, "RPBE": 0.01}, {"member": "V on a site of Ir", "r2SCAN": 0.098, "PBEsol": 0.097, "RPBE": 0.094}, {"member": "Cr on a site of Ir", "note": "In PBEsol the largest moments at the main sites are 0.73, 1.22 and 0.52 μB, unlike r²SCAN's, so its energies are of another magnetic state.", "r2SCAN": 0.049, "PBEsol": 0.117, "RPBE": 0.079}, {"member": "Mn on a site of Ir", "note": "In PBEsol the largest moments at the main sites are 2.45, 2.69 and 2.4 μB, unlike r²SCAN's, so its energies are of another magnetic state.", "r2SCAN": -0.101, "PBEsol": -0.023, "RPBE": -0.058}, {"member": "Fe on a site of Ir", "r2SCAN": -0.09, "PBEsol": -0.059, "RPBE": -0.074}, {"member": "Co on a site of Ir", "note": "In PBEsol the largest moments at the main sites are 1.15, 1.18 and 1.26 μB, unlike r²SCAN's, so its energies are of another magnetic state.", "r2SCAN": -0.018, "PBEsol": -0.063, "RPBE": -0.051}, {"member": "Cu on a site of Ir", "r2SCAN": -0.188, "PBEsol": -0.195, "RPBE": -0.181}, {"member": "Zn on a site of Ir", "r2SCAN": -0.169, "PBEsol": -0.185, "RPBE": -0.172}, {"member": "Ga on a site of Ir", "r2SCAN": -0.174, "PBEsol": -0.196, "RPBE": -0.179}, {"member": "Ge on a site of Ir", "r2SCAN": -0.254, "PBEsol": -0.274, "RPBE": -0.256}, {"member": "As on a site of Ir", "r2SCAN": -0.422, "PBEsol": -0.428, "RPBE": -0.403}, {"member": "Se on a site of Ir", "r2SCAN": -0.557, "PBEsol": -0.502, "RPBE": -0.483}, {"member": "Y on a site of Ir", "r2SCAN": -0.484, "PBEsol": -0.454, "RPBE": -0.437}, {"member": "Nb on a site of Ir", "r2SCAN": -0.074, "PBEsol": -0.066, "RPBE": -0.05}, {"member": "Mo on a site of Ir", "r2SCAN": 0.044, "PBEsol": 0.053, "RPBE": 0.058}, {"member": "Ru on a site of Ir", "r2SCAN": 0.06, "PBEsol": 0.06, "RPBE": 0.055}, {"member": "Rh on a site of Ir", "r2SCAN": -0.057, "PBEsol": -0.051, "RPBE": -0.052}, {"member": "Pd on a site of Ir", "r2SCAN": -0.219, "PBEsol": -0.204, "RPBE": -0.199}, {"member": "Ag on a site of Ir", "r2SCAN": -0.323, "PBEsol": -0.307, "RPBE": -0.297}, {"member": "Cd on a site of Ir", "r2SCAN": -0.333, "PBEsol": -0.327, "RPBE": -0.314}, {"member": "In on a site of Ir", "r2SCAN": -0.314, "PBEsol": -0.322, "RPBE": -0.302}, {"member": "Sn on a site of Ir", "r2SCAN": -0.317, "PBEsol": -0.334, "RPBE": -0.309}, {"member": "Sb on a site of Ir", "r2SCAN": -0.377, "PBEsol": -0.396, "RPBE": -0.37}, {"member": "Te on a site of Ir", "r2SCAN": -0.518, "PBEsol": -0.527, "RPBE": -0.499}, {"member": "La on a site of Ir", "r2SCAN": -0.801, "PBEsol": -0.737, "RPBE": -0.709}, {"member": "Hf on a site of Ir", "r2SCAN": -0.204, "PBEsol": -0.203, "RPBE": -0.191}, {"member": "Ta on a site of Ir", "r2SCAN": -0.052, "PBEsol": -0.055, "RPBE": -0.04}, {"member": "W on a site of Ir", "r2SCAN": 0.052, "PBEsol": 0.052, "RPBE": 0.062}, {"member": "Re on a site of Ir", "r2SCAN": 0.1, "PBEsol": 0.102, "RPBE": 0.103}, {"member": "Os on a site of Ir", "r2SCAN": 0.091, "PBEsol": 0.089, "RPBE": 0.086}, {"member": "Pt on a site of Ir", "r2SCAN": -0.173, "PBEsol": -0.162, "RPBE": -0.156}, {"member": "Au on a site of Ir", "r2SCAN": -0.334, "PBEsol": -0.316, "RPBE": -0.303}, {"member": "Pb on a site of Ir", "r2SCAN": -0.466, "PBEsol": -0.467, "RPBE": -0.441}, {"member": "Bi on a site of Ir", "r2SCAN": -0.549, "PBEsol": -0.553, "RPBE": -0.525}], "agreement": {"margin": 0.01, "all methods": {"on_each_member's_sign": {"agree": 43, "disagree": 0, "too_close_to_tell": 1}, "on_each_pair's_order": {"agree": 871, "disagree": 16, "too_close_to_tell": 59}}, "PBEsol against r2SCAN": {"on_each_member's_sign": {"agree": 43, "disagree": 0, "too_close_to_tell": 1}, "on_each_pair's_order": {"agree": 874, "disagree": 15, "too_close_to_tell": 57}, "mean_difference": 0.00518, "mean_absolute_difference_as_percent_of_the_mean_size": 7.9, "mean_absolute_difference_in_changes_between_members_as_percent_of_their_mean_size": 11.6}, "RPBE against r2SCAN": {"on_each_member's_sign": {"agree": 43, "disagree": 0, "too_close_to_tell": 1}, "on_each_pair's_order": {"agree": 884, "disagree": 6, "too_close_to_tell": 56}, "mean_difference": 0.0152, "mean_absolute_difference_as_percent_of_the_mean_size": 8.1, "mean_absolute_difference_in_changes_between_members_as_percent_of_their_mean_size": 9.9}}}, {"quantity": "the segregation energy on the next site, 3.4 Å from the fault's middle, in eV", "methods_and_checks": ["Each energy is against a site far from the fault, and is negative where the fault binds the guest. r²SCAN relaxed a member in our DFT code, with plane waves and PAW, and any other functional is a single point on that structure, scaled to its own volume but for HSE06 and TASK. These segregation energies haven't been checked against measurements."], "members": [{"member": "a vacancy of Ir", "r2SCAN": -0.078, "PBEsol": -0.053, "RPBE": -0.059}, {"member": "Li on a site of Ir", "r2SCAN": -0.064, "PBEsol": -0.041, "RPBE": -0.043}, {"member": "Be on a site of Ir", "r2SCAN": -0.092, "PBEsol": -0.074, "RPBE": -0.077}, {"member": "Mg on a site of Ir", "r2SCAN": -0.072, "PBEsol": -0.047, "RPBE": -0.049}, {"member": "Al on a site of Ir", "r2SCAN": -0.103, "PBEsol": -0.084, "RPBE": -0.083}, {"member": "Si on a site of Ir", "r2SCAN": -0.133, "PBEsol": -0.118, "RPBE": -0.116}, {"member": "P on a site of Ir", "note": "The guest lies 0.39 Å off its site at the reference, and not every direction was tried at each site. ", "r2SCAN": -0.322, "PBEsol": -0.269, "RPBE": -0.289}, {"member": "S on a site of Ir", "note": "The guest lies 0.58 Å off its site at the reference, and not every direction was tried at each site. ", "r2SCAN": -0.32, "PBEsol": -0.304, "RPBE": -0.295, "r2SCAN in VASP": -0.319}, {"member": "Ca on a site of Ir", "r2SCAN": -0.115, "PBEsol": -0.082, "RPBE": -0.086}, {"member": "Sc on a site of Ir", "r2SCAN": -0.151, "PBEsol": -0.126, "RPBE": -0.124}, {"member": "Ti on a site of Ir", "r2SCAN": -0.171, "PBEsol": -0.153, "RPBE": -0.148}, {"member": "V on a site of Ir", "r2SCAN": -0.163, "PBEsol": -0.149, "RPBE": -0.144}, {"member": "Cr on a site of Ir", "note": "In PBEsol the largest moments at the main sites are 0.73, 1.22 and 0.52 μB, unlike r²SCAN's, so its energies are of another magnetic state.", "r2SCAN": -0.102, "PBEsol": -0.118, "RPBE": -0.102}, {"member": "Mn on a site of Ir", "note": "In PBEsol the largest moments at the main sites are 2.45, 2.69 and 2.4 μB, unlike r²SCAN's, so its energies are of another magnetic state.", "r2SCAN": -0.064, "PBEsol": -0.07, "RPBE": -0.06}, {"member": "Fe on a site of Ir", "r2SCAN": -0.083, "PBEsol": -0.052, "RPBE": -0.056}, {"member": "Co on a site of Ir", "note": "In PBEsol the largest moments at the main sites are 1.15, 1.18 and 1.26 μB, unlike r²SCAN's, so its energies are of another magnetic state.", "r2SCAN": -0.048, "PBEsol": -0.017, "RPBE": -0.026}, {"member": "Cu on a site of Ir", "r2SCAN": -0.007, "PBEsol": 0.01, "RPBE": 0.008}, {"member": "Zn on a site of Ir", "r2SCAN": -0.041, "PBEsol": -0.021, "RPBE": -0.022}, {"member": "Ga on a site of Ir", "r2SCAN": -0.075, "PBEsol": -0.057, "RPBE": -0.056}, {"member": "Ge on a site of Ir", "r2SCAN": -0.105, "PBEsol": -0.092, "RPBE": -0.089}, {"member": "As on a site of Ir", "r2SCAN": -0.158, "PBEsol": -0.147, "RPBE": -0.145}, {"member": "Se on a site of Ir", "r2SCAN": -0.259, "PBEsol": -0.21, "RPBE": -0.216}, {"member": "Y on a site of Ir", "r2SCAN": -0.186, "PBEsol": -0.15, "RPBE": -0.153}, {"member": "Nb on a site of Ir", "r2SCAN": -0.194, "PBEsol": -0.176, "RPBE": -0.169}, {"member": "Mo on a site of Ir", "r2SCAN": -0.163, "PBEsol": -0.151, "RPBE": -0.144}, {"member": "Ru on a site of Ir", "r2SCAN": -0.039, "PBEsol": -0.036, "RPBE": -0.035}, {"member": "Rh on a site of Ir", "r2SCAN": 0.015, "PBEsol": 0.018, "RPBE": 0.017}, {"member": "Pd on a site of Ir", "r2SCAN": 0.05, "PBEsol": 0.056, "RPBE": 0.053}, {"member": "Ag on a site of Ir", "r2SCAN": 0.045, "PBEsol": 0.059, "RPBE": 0.054}, {"member": "Cd on a site of Ir", "r2SCAN": -0.008, "PBEsol": 0.015, "RPBE": 0.008}, {"member": "In on a site of Ir", "r2SCAN": -0.06, "PBEsol": -0.038, "RPBE": -0.042}, {"member": "Sn on a site of Ir", "r2SCAN": -0.101, "PBEsol": -0.083, "RPBE": -0.082}, {"member": "Sb on a site of Ir", "r2SCAN": -0.137, "PBEsol": -0.125, "RPBE": -0.12}, {"member": "Te on a site of Ir", "r2SCAN": -0.185, "PBEsol": -0.179, "RPBE": -0.173}, {"member": "La on a site of Ir", "r2SCAN": -0.259, "PBEsol": -0.206, "RPBE": -0.217}, {"member": "Hf on a site of Ir", "r2SCAN": -0.188, "PBEsol": -0.165, "RPBE": -0.161}, {"member": "Ta on a site of Ir", "r2SCAN": -0.196, "PBEsol": -0.179, "RPBE": -0.172}, {"member": "W on a site of Ir", "r2SCAN": -0.178, "PBEsol": -0.166, "RPBE": -0.159}, {"member": "Re on a site of Ir", "r2SCAN": -0.131, "PBEsol": -0.125, "RPBE": -0.119}, {"member": "Os on a site of Ir", "r2SCAN": -0.065, "PBEsol": -0.063, "RPBE": -0.06}, {"member": "Pt on a site of Ir", "r2SCAN": 0.05, "PBEsol": 0.051, "RPBE": 0.049}, {"member": "Au on a site of Ir", "r2SCAN": 0.066, "PBEsol": 0.073, "RPBE": 0.068}, {"member": "Pb on a site of Ir", "r2SCAN": -0.093, "PBEsol": -0.075, "RPBE": -0.077}, {"member": "Bi on a site of Ir", "r2SCAN": -0.151, "PBEsol": -0.137, "RPBE": -0.136}], "agreement": {"margin": 0.01, "all methods": {"on_each_member's_sign": {"agree": 42, "disagree": 0, "too_close_to_tell": 2}, "on_each_pair's_order": {"agree": 848, "disagree": 5, "too_close_to_tell": 93}}, "PBEsol against r2SCAN": {"on_each_member's_sign": {"agree": 42, "disagree": 0, "too_close_to_tell": 2}, "on_each_pair's_order": {"agree": 850, "disagree": 5, "too_close_to_tell": 91}, "mean_difference": 0.0177, "mean_absolute_difference_as_percent_of_the_mean_size": 15.6, "mean_absolute_difference_in_changes_between_members_as_percent_of_their_mean_size": 14.3}, "RPBE against r2SCAN": {"on_each_member's_sign": {"agree": 42, "disagree": 0, "too_close_to_tell": 2}, "on_each_pair's_order": {"agree": 854, "disagree": 1, "too_close_to_tell": 91}, "mean_difference": 0.0179, "mean_absolute_difference_as_percent_of_the_mean_size": 14.9, "mean_absolute_difference_in_changes_between_members_as_percent_of_their_mean_size": 11.0}}}]}